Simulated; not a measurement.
{"material": "amorphous As₃₁Se₆₉", "family": "chalcogenide glasses", "design": {"Ge": 0, "As": 31, "Sb": 0, "Si": 0, "Ga": 0, "chalcogens": {"Se": 100}}, "nominal_atomic_percent": {"As": 31, "Se": 69.0}, "method": "One small cell of this glass, which a learned potential quenched from the melt. r²SCAN-D3 in the DFT code relaxed the atoms without spin, in a cell whose volume the potential had set, and HSE06 was run on the result. A gap lies between a cell's highest filled and lowest empty levels at Γ. The gap without tail states leaves about four orbitals per hundred atoms out of each band. The formation energy is from the elements' crystals, with no correction. The quench is many orders of magnitude faster than any real melt's, and the glass has no hydrogen or pores, so a deposited film may be denser or lighter. This composition may crystallise or unmix when it is really melted. In tests r²SCAN-D3 lowered the potential's resting cells by 20 to 75 meV/atom, so the potential's structures are approximate.", "check_against_measurements": "None of these values has been checked against measurements.", "atoms_in_the_cell": {"As": 26, "Se": 57}, "shows_crystalline_order": false, "formation_energy_ev_per_atom": -0.016, "r2scan_gap_ev": 1.35, "r2scan_gap_without_tail_states_ev": 1.79, "hse06_gap_ev": 1.864, "hse06_gap_without_tail_states_ev": 2.34, "relaxation": {"converged": true, "steps": 24, "energy_change_ev": -2.654, "largest_force_left_ev_per_angstrom": 0.045}, "structure_from_the_learned_potential": {"cubic_cell_side_angstrom": 13.628, "positions_angstrom": {"As": [[8.003, 13.151, 11.933], [4.351, 12.297, 11.963], [3.265, 6.216, 2.197], [10.46, 2.026, 3.764], [0.092, 2.871, 7.847], [9.469, 12.946, 8.546], [6.909, 9.236, 7.727], [6.604, 1.176, 13.206], [13.069, 4.828, 11.291], [9.913, 7.149, 2.9], [11.733, 10.694, 10.095], [10.472, 0.824, 0.527], [10.597, 5.394, 5.926], [13.484, 6.482, 0.902], [5.397, 3.65, 2.668], [4.533, 6.679, 10.478], [3.333, 9.438, 7.519], [1.461, 9.665, 0.679], [9.564, 4.116, 1.122], [12.962, 12.378, 12.992], [7.429, 6.392, 12.114], [5.876, 8.433, 4.586], [13.212, 0.324, 6.017], [6.877, 1.715, 5.796], [3.609, 11.268, 4.437], [10.791, 7.57, 11.029]], "Se": [[1.009, 5.769, 2.925], [1.409, 6.12, 7.629], [0.45, 1.891, 4.323], [11.182, 10.256, 1.803], [13.548, 10.766, 4.622], [4.471, 1.594, 5.543], [7.164, 4.122, 5.712], [6.76, 5.996, 9.814], [10.66, 5.196, 11.463], [1.294, 7.369, 9.655], [12.802, 2.445, 10.814], [11.799, 6.493, 7.747], [12.62, 9.068, 3.236], [5.346, 7.5, 12.611], [9.542, 1.829, 11.224], [0.73, 0.695, 13.568], [1.302, 1.629, 11.505], [4.328, 1.514, 3.214], [1.401, 9.609, 8.955], [6.581, 10.466, 5.661], [3.551, 5.092, 7.715], [5.898, 7.289, 6.72], [3.463, 8.842, 4.319], [5.048, 9.925, 9.145], [9.982, 7.612, 8.719], [9.305, 12.395, 0.186], [7.057, 12.881, 8.259], [8.646, 1.99, 2.05], [9.056, 9.315, 2.253], [11.643, 0.286, 2.587], [3.671, 4.54, 11.342], [12.245, 10.943, 7.694], [11.665, 1.833, 7.086], [0.851, 3.755, 5.65], [8.726, 8.438, 11.946], [7.707, 2.993, 12.041], [9.341, 7.342, 5.242], [8.076, 5.745, 2.112], [3.833, 4.227, 0.928], [4.846, 1.002, 11.585], [10.214, 11.566, 6.697], [3.859, 10.026, 0.805], [3.908, 12.373, 0.738], [6.687, 1.564, 8.186], [13.6, 4.291, 13.56], [1.666, 7.476, 13.247], [1.025, 10.839, 12.242], [1.483, 11.852, 3.269], [11.357, 4.031, 2.761], [2.857, 11.65, 6.691], [3.122, 3.438, 9.328], [8.916, 4.283, 7.274], [4.362, 5.237, 4.152], [6.492, 11.239, 12.21], [9.34, 11.069, 10.042], [1.223, 0.759, 7.721], [12.254, 12.954, 10.75]]}}, "structure_relaxed_by_dft": {"cubic_cell_side_angstrom": 13.628, "positions_angstrom": {"As": [[7.552, 13.107, 11.933], [4.032, 11.935, 11.614], [3.387, 6.121, 2.114], [10.76, 2.483, 3.75], [13.456, 2.946, 7.772], [9.175, 12.747, 8.829], [6.938, 9.206, 7.457], [5.798, 1.122, 12.68], [0.197, 4.491, 11.229], [10.012, 7.135, 3.153], [11.544, 10.534, 9.878], [9.791, 1.218, 0.446], [10.543, 5.406, 6.006], [0.062, 6.218, 0.622], [5.213, 3.576, 3.246], [4.906, 6.701, 10.933], [3.342, 9.647, 7.28], [1.285, 9.589, 0.499], [9.052, 4.472, 0.999], [12.327, 11.946, 12.91], [8.087, 6.051, 11.76], [5.795, 8.575, 4.258], [12.895, 0.44, 5.823], [7.078, 1.739, 5.909], [3.633, 11.465, 4.181], [11.568, 7.171, 11.188]], "Se": [[1.097, 5.797, 2.76], [1.718, 6.41, 7.692], [13.238, 2.39, 4.17], [11.899, 9.468, 1.803], [13.567, 11.019, 4.709], [4.659, 1.671, 6.041], [7.113, 4.164, 6.18], [6.895, 6.386, 9.622], [11.414, 4.796, 11.456], [1.298, 7.77, 9.561], [0.109, 2.112, 10.706], [12.07, 6.149, 7.711], [13.21, 8.957, 3.69], [6.218, 6.94, 12.977], [9.3, 2.046, 11.795], [13.21, 0.336, 0.309], [1.238, 0.949, 12.391], [3.833, 1.713, 3.834], [1.416, 9.976, 8.686], [6.684, 10.51, 5.404], [3.907, 5.569, 8.017], [5.867, 7.361, 6.318], [3.383, 9.069, 4.112], [5.117, 9.878, 8.921], [10.612, 7.534, 8.966], [8.638, 12.723, 0.405], [6.829, 12.845, 8.393], [8.063, 2.392, 1.708], [9.661, 9.44, 2.547], [11.108, 0.28, 3.152], [4.211, 4.383, 11.461], [11.965, 11.147, 7.524], [11.414, 1.771, 7.164], [0.313, 4.103, 5.658], [9.562, 7.898, 12.292], [7.08, 2.94, 11.746], [9.646, 7.569, 5.478], [8.001, 5.923, 2.65], [4.165, 4.004, 1.147], [4.379, 0.521, 10.791], [9.844, 11.763, 6.72], [3.659, 10.131, 0.595], [3.564, 12.436, 0.314], [6.957, 1.564, 8.283], [0.837, 4.098, 13.488], [1.828, 7.466, 13.131], [0.679, 10.784, 12.157], [1.458, 12.115, 3.299], [11.271, 3.951, 1.789], [3.208, 11.913, 6.531], [3.676, 3.617, 9.261], [8.935, 4.564, 7.582], [4.105, 5.483, 4.329], [6.266, 11.075, 12.061], [9.177, 10.641, 10.03], [1.147, 1.007, 7.246], [12.062, 12.782, 10.675]]}}, "run_times": ["a learned potential's quench at 0.5 K/ps in LAMMPS, 4 melts to a run, 4 runs (400 atoms): 4,259 to 4,380 s each on 4 vCPUs (Intel Xeon).", "a learned potential's quench of 6 small cells in LAMMPS (78 atoms): 221 s on 4 vCPUs (AMD EPYC).", "r²SCAN-D3 relaxation, 6 runs (77 to 83 atoms): 94 to 315 s each on 16 vCPUs (AMD EPYC, Intel Xeon).", "r²SCAN-D3 single point, 6 runs (77 to 83 atoms): 9 to 19 s each on 16 vCPUs (AMD EPYC, Intel Xeon).", "HSE06 single point, 6 runs (77 to 83 atoms): 28 to 68 s each on 16 vCPUs (AMD EPYC, Intel Xeon)."]}